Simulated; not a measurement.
{"reaction": "Al(N(CH3)2)3 + Si2H6 → AlH(N(CH3)2)2 + CH3N(CH3)SiH2SiH3", "what": "Exchange of ligands in the gas: N(CH3)2 on Al changes places with H on the Si of Si2H6.", "about": "One reaction of two uncharged molecules in the gas. The first is a precursor for atomic layer or chemical vapour deposition, a fragment of one or the product of its earlier exchanges, and the other a co-reactant, etchant, by-product or radical that it may meet. Such reactions run where doses overlap, and are only analogues of those on a surface. The reaction was listed by rule, so the same pair may react faster in another way, and its molecules may never have been made. Each is taken as a monomer, though some, such as BH3 and many of Al's, dimerise. Formulas show which atoms are joined, and no multiple bonds.", "method": {"program": "PySCF 2.15.1, in Gaussian basis sets with density fitting. Elements beyond Kr have scalar-relativistic core potentials, and lighter ones no relativity.", "search": "The learned potential OrbMol-v2 searched each molecule's shapes, conformers and spins. It sought the path from random guesses with the bonds half made, and by drawing the free molecules together, and followed each saddle down on both sides. Isomers of one complex are taken to interconvert freely.", "structures": "The lowest few forms of each molecule and the lowest path's saddles were relaxed in ωB97X-D3(BJ), in def2-TZVP with def2-SVP on C and H. So were that path's intermediates, and the reactants' complex and the deepest one where the potential binds them by over 34 kJ/mol, in one whole spin. That functional also gave the harmonic vibrations (by finite differences), the dipoles, the Mayer bond orders and the Hirshfeld charges, whose free atoms are spherical, spin-restricted Hartree–Fock ones.", "energies": "Single points on those structures in def2-TZVPD, with no counterpoise correction. ωB97M-V is the main method, and each molecule has the spin that is lowest in it. Open shells are unrestricted, and so is a singlet saddle, pair's complex or molecule with a partly filled d shell, where ωB97X-D3(BJ) finds that lower. Those states were tested for stability only in that functional, from which the others start. The d⁰ molecules of Cr, Ru and Os were tested too, unless a doubt says otherwise, but are taken as open shells only where all four functionals prefer that by 8 kJ/mol or more, since exact exchange favours it. Other singlet molecules are restricted and untested. r²SCAN has no exact exchange, and usually puts barriers too low. Spin–orbit coupling is left out, but for the levels of free O, OH and halogen atoms, which are from separate first-order PBE0 runs in our DFT code.", "thermal_terms": "Ideal gases at 1 bar, of rigid rotors with unscaled harmonic vibrations, each in one conformer. The entropy of modes under about 100 cm⁻¹ is damped by Grimme's formula. All the methods share these terms.", "rates": "Transition-state theory from the free reactants over each saddle, with Eckart's tunnelling. That is in series with their meeting, as hard spheres 5 Å across, and with the products' parting, by detailed balance with such a meeting (or for a single product, with its falling apart at kT/h). They're forward rates, in the limit of high pressure, with any complex in a steady state. An error of 10 kJ/mol changes one eightfold at 300 °C. The shared entropies' error can be tenfold too, and isn't in the spread."}, "known_errors": ["Against measurements on small molecules, ωB97M-V missed three of our five marks. Its reaction enthalpies are off by 7 kJ/mol on average (8%) in 27 cases with no transition metal, which passed, and by 20 (24%) in 14 with one, which missed. Its 16 rates of abstraction are off threefold on average, which passed. Its 12 other rates are off twentyfold, and their changes between like cases by 106%, which missed. The worst are its only two of transition metals: Ti(NMe2)4 with NH3 is ten million times too slow, for no known reason, and Fe(CO)4 with H2, which changes spin, 20,000 times too fast. Its 20 activation energies are off by 7 kJ/mol (42%), which missed. In that order CCSD(T), which lacks that Ti case, is off by 6%, 16%, elevenfold, eightfold and 21%. Four more cases have no calculated rate. Nearly all the rates are of silanes and germanes, and none is of Mo, W, Ru, Rh or Ir, nor of an exchange between centres, a silylation, an addition to an oxo or a transfer of O.", "In 47 random cases with a rate, most of them small, a separate search from other random starts gave one over ten times higher in 1 (2%), by 300,000 times, and over ten times lower in 2.", "DFT refines only the potential's lowest saddle for a stage, unless that fails. "], "molecules": {"Al(N(CH3)2)3": {"spin": "singlet", "reacting_bonds": ["Al–N 1.78 Å, order 1.11"], "charges_e": ["Al +0.58"], "dipole_D": 0.0, "symmetry_number": 6}, "Si2H6": {"spin": "singlet", "reacting_bonds": ["Si–H 1.49 Å, order 0.95"], "charges_e": ["Si +0.20"], "dipole_D": 0.0, "symmetry_number": 6}, "AlH(N(CH3)2)2": {"spin": "singlet", "reacting_bonds": ["Al–H 1.58 Å, order 0.98"], "charges_e": ["Al +0.53"], "dipole_D": 0.94, "symmetry_number": 2}, "CH3N(CH3)SiH2SiH3": {"spin": "singlet", "reacting_bonds": ["Si–N 1.72 Å, order 1.12"], "charges_e": ["Si +0.26"], "dipole_D": 1.26, "symmetry_number": 1}}, "reaction_enthalpy_at_298_K_kJ_mol": {"ωB97M-V": 34.9, "PW6B95-D3(BJ)": 36.7, "PBE0-D3(BJ)": 34.3, "r²SCAN-D4": 39.1, "range": "4.8 kJ/mol, 13% of their mean size", "signs": "agree"}, "of_which_zero_point_kJ_mol": -0.4, "reaction_entropy_at_298_K_J_mol_K": 39.1, "ωB97M-V_reaction_free_energy_at_1_bar_kJ_mol": {"100 °C": 20.4, "200 °C": 16.7, "300 °C": 13.0, "400 °C": 9.3}, "paths": [{"whole_spin": "singlet", "tries": 208, "path": "The lowest found. A lower one may exist.", "stages": [{"imaginary_mode_cm-1": "97i", "enthalpy_over_the_free_reactants_at_298_K_kJ_mol": {"ωB97M-V": 13.3, "PW6B95-D3(BJ)": 7.0, "PBE0-D3(BJ)": 4.6, "r²SCAN-D4": 11.6, "range": "8.7 kJ/mol, 95% of their mean size", "signs": "agree"}, "of_which_zero_point_kJ_mol": 9.4, "entropy_at_298_K_J_mol_K": -179.8, "parting": ["Al–N 1.85 Å, order 0.80", "Si–H 1.56 Å, order 0.62"], "forming": ["Al–H 1.86 Å, order 0.35", "Si–N 2.25 Å, order 0.35"], "other_bonds_between_the_two": ["Al–Si 2.72 Å, order 0.21"], "charge_on_the_first_reactants_atoms_e": 0.08, "structure_Å": "Al 0.00 0.00 0.00; C -1.36 -2.42 0.24; H -2.17 -2.77 0.90; H -1.39 -3.03 -0.68; H -0.40 -2.63 0.75; N -1.48 -1.00 -0.04; C -2.73 -0.69 -0.71; H -3.61 -0.92 -0.08; H -2.78 0.38 -0.98; H -2.84 -1.26 -1.65; C 0.90 2.64 0.25; H 1.84 2.09 0.39; H 0.89 3.03 -0.78; H 0.90 3.49 0.95; N -0.26 1.77 0.50; C -1.49 2.53 0.41; H -2.36 1.88 0.53; H -1.52 3.30 1.21; H -1.58 3.06 -0.56; C 1.25 -1.41 -2.08; H 1.68 -0.95 -2.99; H 1.74 -2.40 -1.95; H 0.18 -1.59 -2.27; N 1.43 -0.56 -0.91; C 2.82 -0.33 -0.61; H 3.38 -1.28 -0.52; H 2.94 0.20 0.35; H 3.33 0.28 -1.39; Si -2.12 0.11 2.89; H -2.03 -1.37 2.99; H -3.20 0.48 1.95; H -2.52 0.61 4.24; Si 0.04 0.91 2.56; H 0.83 -0.08 1.66; H 0.42 2.32 2.84; H 0.62 0.25 3.79"}], "lowest_complexes_found": [{"what": "the products' complex", "enthalpy_over_the_free_reactants_at_298_K_kJ_mol": {"ωB97M-V": -60.0, "PW6B95-D3(BJ)": -56.6, "PBE0-D3(BJ)": -57.3, "r²SCAN-D4": -50.0, "range": "10.0 kJ/mol, 18% of their mean size", "signs": "agree"}, "entropy_at_298_K_J_mol_K": -179.3, "parting": ["Al–N 2.03 Å, order 0.52", "Si–H 3.47 Å, order 0.00"], "forming": ["Al–H 1.60 Å, order 1.02", "Si–N 1.80 Å, order 0.89"], "charge_on_the_first_reactants_atoms_e": 0.08}]}], "rates": {"°C": [100, 200, 300, 400], "log10_rate_constant_cm3_per_molecule_and_s": {"ωB97M-V": [-17.7, -17.1, -16.8, -16.5], "PW6B95-D3(BJ)": [-16.8, -16.5, -16.2, -16.0], "PBE0-D3(BJ)": [-16.5, -16.2, -16.0, -15.8], "r²SCAN-D4": [-17.5, -17.0, -16.6, -16.3], "range": [1.2, 0.9, 0.8, 0.7]}, "ωB97M-V_log10_chance_per_collision": [-8.2, -7.7, -7.4, -7.1], "ωB97M-V_limited_at_300_°C_by": "a saddle", "ωB97M-V_tunnelling_factor_at_the_highest_saddle": [1.0, 1.0, 1.0, 1.0]}, "run_times": ["search over shapes, conformers and spins, with the learned potential OrbMol-v2 (28 atoms): 123 s on 16 vCPUs (AMD EPYC).", "ωB97X-D3(BJ) relaxations and vibrations, and single points in four functionals, in PySCF (28 atoms): 1,302 s on 16 vCPUs (AMD EPYC).", "search over shapes, conformers and spins, with the learned potential OrbMol-v2, 3 runs (8 to 20 atoms): 16 to 103 s each on 4 vCPUs (AMD EPYC, Intel Xeon).", "ωB97X-D3(BJ) relaxations and vibrations, and single points in four functionals, in PySCF (8 atoms): 60 s on 4 vCPUs (AMD EPYC).", "ωB97X-D3(BJ) relaxations and vibrations, and single points in four functionals, in PySCF, 2 runs (16 to 20 atoms): 372 to 1,255 s each on 8 vCPUs (AMD EPYC, Intel Xeon).", "search for a reaction's path, with the learned potential OrbMol-v2, 2 runs (36 atoms): 1,734 to 2,460 s each on 16 vCPUs (AMD EPYC, Intel Xeon).", "ωB97X-D3(BJ) saddle search and vibrations, and single points in four functionals, in PySCF (36 atoms): 4,773 s on 16 vCPUs (AMD EPYC).", "ωB97X-D3(BJ) relaxation of a complex, its vibrations, and single points in four functionals, in PySCF (36 atoms): 7,505 s on 16 vCPUs (Intel Xeon)."]}